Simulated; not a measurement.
{"formula": "Mg2Ni3As", "space_group": "P6_3/mmc", "property": "plasma frequency and Fermi velocity", "method": {"name": "r²SCAN", "program": "The DFT code and BoltzTraP2 26.3.1", "known_error": "In our tests on 28 metals, its plasma frequencies missed the measured ones by 13% in the median and were mostly too high, most of all in the magnets Fe and FeSn, at 1.7 and 2.6 times the measured."}, "notes": ["BoltzTraP2 interpolated the bands from 700 irreducible k-points. The sums over the Fermi surface are at 300 K, without spin–orbit coupling. The plasma frequency is Drude's, unscreened. All electrons are taken to have one mean free path λ, which isn't calculated. Correlations that make electrons heavier are left out.", "These are the figures of the magnetic order that is given, and can change much with that order."], "caution": "The crystal's structure or ground state is in some doubt; see the notes after the results.", "structure": {"cell": {"a": 4.976, "c": 7.485}, "sites": [["Mg", "4f", "1/3", "2/3", 0.0635], ["Ni", "6h", 0.8288, 0.6576, 0.25], ["As", "2a", 0, 0, 0]], "relaxed_in": "r²SCAN", "starting_structure": "a guess, made by putting other elements into another crystal's structure, and relaxing or resizing it with learned potentials"}, "values": {"plasma_frequency_eV": 2.75, "rms_fermi_velocity_1e5_m_per_s": 3.39, "resistivity_times_mean_free_path_1e-16_ohm_m2": 24.1, "lowest_plasma_frequency_eV": 2.27, "highest_plasma_frequency_eV": 3.53, "resistivity_times_mean_free_path_along_best_axis_1e-16_ohm_m2": 15.7, "resistivity_times_mean_free_path_along_worst_axis_1e-16_ohm_m2": 32.9}, "ground_state": {"method": "r²SCAN", "program": "dft", "energy_above_hull_meV_per_atom": 0, "magnetic_order": "antiferromagnetic", "kind_of_order_is_decided_in_this_method": false}, "notes_on_the_results": {"notes": ["The plasma frequency is 2.27 eV in the ab plane and 3.53 along c, with a root mean square of 2.75. On their own k-mesh, these sums have 0.34 states per eV and atom at the Fermi level.", "The resistivity times λ is 32.9 × 10⁻¹⁶ Ω m² in the ab plane and 15.7 along c, with a harmonic mean of 24.1.", "The remaining notes are on the crystal's structure and ground state.", "Learned potentials relaxed some other structures of this formula and put them higher, and DFT didn't calculate them, so one may still be lower.", "The magnetic order is undecided, since the lowest states are too close to rank with confidence. Only some starts reach its moments, and DFT often gives such a metal moments that the real one lacks, so this one's may not be real."]}, "run_times": {"this_property": ["r²SCAN single point with band energies, 8 runs (12 atoms, 700 k-points, spin-polarised): from 39 s (bands at 56 k-points) to 2.1 min (bands at 350 k-points) on 16 vCPUs, summing to 9.7 min.", "BoltzTraP2, band interpolation and Boltzmann transport, 4 runs (12 atoms, 12 bands): from 5 s (56 irreducible k-points) to 11 s (700 irreducible k-points) on 4 vCPUs (AMD EPYC), summing to 27 s.", "Together these used 2.6 vCPU-hours."]}}